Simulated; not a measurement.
{"material": "amorphous Ge₄₀Sb₁₁S₄₉", "family": "chalcogenide glasses", "design": {"Ge": 40, "As": 0, "Sb": 11, "Si": 0, "Ga": 0, "chalcogens": {"S": 100}}, "nominal_atomic_percent": {"Ge": 40, "Sb": 11, "S": 49.0}, "method": "One small cell of this glass, which a learned potential quenched from the melt. r²SCAN-D3 in the DFT code relaxed the atoms without spin, in a cell whose volume the potential had set, and HSE06 was run on the result. A gap lies between a cell's highest filled and lowest empty levels at Γ. The gap without tail states leaves about four orbitals per hundred atoms out of each band. The formation energy is from the elements' crystals, with no correction. The quench is many orders of magnitude faster than any real melt's, and the glass has no hydrogen or pores, so a deposited film may be denser or lighter. This composition may crystallise or unmix when it is really melted. In tests r²SCAN-D3 lowered the potential's resting cells by 20 to 75 meV/atom, so the potential's structures are approximate.", "check_against_measurements": "None of these values has been checked against measurements.", "atoms_in_the_cell": {"Ge": 32, "S": 40, "Sb": 10}, "shows_crystalline_order": false, "formation_energy_ev_per_atom": -0.152, "r2scan_gap_ev": 0.735, "r2scan_gap_without_tail_states_ev": 1.415, "hse06_gap_ev": 1.073, "hse06_gap_without_tail_states_ev": 1.822, "relaxation": {"converged": true, "steps": 10, "energy_change_ev": -2.384, "largest_force_left_ev_per_angstrom": 0.036}, "structure_from_the_learned_potential": {"cubic_cell_side_angstrom": 12.828, "positions_angstrom": {"Ge": [[8.356, 9.37, 9.799], [7.284, 2.375, 12.071], [10.064, 0.416, 7.31], [3.858, 5.909, 12.634], [6.607, 8.579, 11.554], [3.305, 11.186, 2.373], [1.904, 11.047, 8.864], [3.459, 8.191, 0.58], [10.349, 5.406, 11.914], [3.803, 7.988, 9.653], [4.369, 9.734, 11.667], [12.548, 5.961, 3.385], [1.285, 1.053, 7.048], [1.22, 8.998, 3.348], [3.288, 0.342, 12.436], [8.555, 10.363, 5.126], [4.118, 2.342, 10.02], [5.839, 12.559, 6.897], [10.706, 9.481, 8.23], [11.382, 12.288, 3.333], [6.788, 8.943, 7.861], [10.005, 12.675, 0.088], [3.84, 8.696, 6.496], [7.318, 2.58, 9.374], [8.022, 11.968, 10.028], [0.385, 0.257, 1.483], [3.511, 6.108, 3.256], [11.537, 11.084, 11.605], [10.7, 2.185, 0.642], [12.502, 3.978, 6.596], [9.913, 6.112, 8.066], [7.644, 1.079, 3.431]], "S": [[4.542, 8.031, 2.597], [7.7, 8.998, 0.66], [10.073, 3.202, 11.548], [7.516, 2.827, 1.891], [3.178, 2.309, 6.651], [1.582, 11.739, 6.619], [11.752, 8.423, 3.511], [12.569, 1.906, 5.657], [9.85, 0.39, 9.618], [12.293, 10.792, 9.37], [2.129, 8.644, 8.185], [0.087, 2.33, 0.597], [11.015, 8.932, 12.116], [4.805, 11.582, 4.132], [9.083, 6.336, 10.365], [1.771, 6.822, 4.53], [6.202, 0.484, 9.26], [11.358, 5.425, 5.332], [9.856, 1.23, 4.02], [7.789, 12.757, 12.299], [11.804, 7.471, 8.534], [5.516, 3.929, 9.133], [2.629, 0.652, 1.968], [5.231, 7.202, 7.956], [0.699, 11.553, 12.626], [8.154, 11.785, 6.91], [7.636, 8.445, 5.824], [0.646, 1.201, 9.174], [1.278, 8.205, 1.094], [12.527, 5.657, 11.86], [9.944, 11.281, 1.862], [6.62, 2.087, 5.214], [4.943, 5.099, 4.625], [2.83, 6.111, 10.603], [5.03, 10.433, 7.788], [9.773, 6.083, 1.156], [2.885, 4.773, 1.554], [4.827, 2.289, 12.281], [11.018, 3.904, 8.383], [4.806, 11.531, 0.469]], "Sb": [[0.161, 7.946, 11.063], [7.009, 11.288, 3.055], [9.748, 3.631, 2.694], [2.216, 4.532, 7.337], [7.337, 6.801, 1.666], [11.274, 10.131, 5.336], [6.445, 5.836, 11.93], [4.445, 2.734, 4.178], [1.569, 3.402, 9.928], [8.875, 2.906, 7.143]]}}, "structure_relaxed_by_dft": {"cubic_cell_side_angstrom": 12.828, "positions_angstrom": {"Ge": [[8.365, 9.269, 10.079], [7.312, 2.678, 11.97], [10.066, 0.238, 7.252], [3.681, 6.212, 12.576], [6.524, 8.578, 11.73], [3.563, 11.238, 2.352], [1.885, 11.07, 8.74], [3.385, 8.491, 0.611], [10.275, 5.165, 11.806], [3.673, 8.04, 9.734], [4.431, 10.111, 11.74], [12.437, 6.224, 3.328], [1.263, 1.04, 6.816], [1.058, 9.173, 3.294], [3.656, 0.42, 12.458], [8.427, 10.414, 5.202], [4.092, 2.155, 9.748], [5.614, 12.594, 7.152], [10.571, 9.472, 8.295], [11.44, 12.452, 3.512], [6.765, 8.939, 8.077], [10.194, 12.629, 0.161], [3.985, 8.811, 6.528], [7.389, 2.554, 9.388], [8.166, 11.889, 10.169], [0.58, 0.071, 1.341], [3.367, 6.114, 3.125], [11.733, 11.131, 11.621], [10.922, 2.146, 0.585], [12.559, 4.057, 6.505], [9.928, 5.977, 8.124], [7.64, 1.066, 3.694]], "S": [[4.569, 7.914, 2.544], [7.676, 8.75, 0.873], [10.311, 2.974, 11.428], [7.417, 2.677, 2.11], [3.157, 2.409, 6.594], [1.62, 11.738, 6.412], [11.545, 8.489, 3.369], [12.673, 2.063, 5.415], [10.018, 0.149, 9.595], [12.305, 10.644, 9.419], [2.104, 8.63, 8.051], [0.282, 2.298, 0.772], [10.962, 9.08, 12.214], [4.955, 11.536, 4.219], [8.927, 5.948, 10.258], [1.691, 6.889, 4.421], [6.388, 0.309, 9.414], [11.395, 5.527, 5.337], [9.776, 1.303, 4.266], [8.039, 12.826, 12.292], [11.746, 7.439, 8.676], [5.53, 3.692, 8.77], [2.78, 0.663, 1.915], [5.19, 7.201, 8.021], [0.986, 11.764, 12.079], [7.971, 11.875, 6.89], [7.357, 8.54, 5.917], [0.669, 1.181, 8.903], [1.21, 8.342, 1.155], [12.402, 5.707, 11.887], [10.038, 11.367, 2.005], [6.506, 2.087, 5.429], [4.726, 5.096, 4.615], [2.634, 6.039, 10.56], [4.99, 10.435, 8.078], [9.511, 5.633, 1.075], [2.878, 4.811, 1.389], [4.888, 2.447, 12.061], [11.127, 3.84, 8.343], [5.186, 11.7, 0.634]], "Sb": [[12.775, 7.959, 10.996], [7.116, 11.35, 3.002], [9.719, 3.514, 2.603], [2.211, 4.599, 7.468], [7.098, 6.538, 1.671], [11.143, 10.214, 5.324], [6.177, 5.804, 11.882], [4.41, 2.692, 4.29], [1.578, 3.381, 9.932], [9.009, 2.827, 7.186]]}}, "run_times": ["a learned potential's quench at 0.5 K/ps in LAMMPS, 4 melts to a run, 4 runs (400 atoms): 6,328 to 6,832 s each on 4 vCPUs (AMD EPYC).", "a learned potential's quench of 6 small cells in LAMMPS (79 atoms): 219 s on 4 vCPUs (AMD EPYC).", "r²SCAN-D3 relaxation, 6 runs (77 to 82 atoms): 95 to 234 s each on 16 vCPUs (Intel Xeon).", "r²SCAN-D3 single point, 6 runs (77 to 82 atoms): 8 to 20 s each on 16 vCPUs (Intel Xeon).", "HSE06 single point, 6 runs (77 to 82 atoms): 19 to 39 s each on 16 vCPUs (Intel Xeon)."]}